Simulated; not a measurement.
{"title": "Ordered monolayers of R–OH (R = octyl) on bare RuAl(110)", "method": "Plane-wave PAW DFT in VASP 6.6.1, at 0 K with no vibrations. rev-vdW-DF2 relaxed the structures, and r²SCAN+rVV10, optB88-vdW and BEEF-vdW are single points on those. The three vdW-DFs use VASP's recommended PAW datasets at 500 eV, and r²SCAN+rVV10 harder ones at 600 eV. The single points have real-space projectors, a dipole correction and on a metal a finer mesh of k-points than the relaxations. Smearing is Gaussian, of 0.15 eV on a metal and otherwise 0.03, and energies are extrapolated to none. At each density, rigid molecules with extended chains were packed from random starts, the learned potential PET-MAD-S with D3 relaxed and varied the best of those, and DFT relaxed the lowest few. The free molecule is the lowest of up to four conformers, with its chain extended.", "known_errors": "This kind of calculation missed our marks against measured monolayers, each of which was compared at its measured density, or else at the one with the lowest energy per molecule. For 33 layers the change of work function was off by 0.5 to 0.6 eV (69 to 87%, by the functional), mostly too negative, which is about as poor as guessing one value. Only 8 of those were measured from a clean face, and there rev-vdW-DF2 was off by 0.4 eV (56%). The tilts of 22 were off by 23° (109%), mostly too large. The thicknesses of 13 were off by 18%, and the densities of 18 by 19%, both mostly too small. The energies are unchecked. A second, harder search of 55 random layers found a packing over 0.1 eV lower for 3 of them, by up to 0.3 eV (16%). It moved their changes of work function, which depend strongly on the packing, by about 0.14 eV (12%) on average, and by up to 1.6 eV. Finer k-points moved 16 layers' energies by at most 0.02 eV (0.3% on average). The layer is a perfect crystal with at most three molecules in its cell, on a flat face. So small a cell can space the heads unevenly, which overstates a layer's crowding. A real layer has disordered chains, domains and pinholes, and may rebuild the face, as thiolates do on Cu, Ag and Au by binding adatoms. The search started from the stated form of the head, with acidic protons free to move, so another form may be lower. No barrier to forming the layer, or to its falling apart, was calculated. The energies leave out the entropy that a gas loses on binding, and any solvent, so they don't by themselves say which density forms. ", "face": {"name": "bare RuAl(110)", "made": "The slab was cut from the bulk crystal, with 4 atomic layers. The lowest 2 are held at the bulk's places. It keeps the lattice constants of r²SCAN+rVV10, and was relaxed again in each layer's own cell.", "caveat": "In r²SCAN+rVV10 this slab is slightly lower with weak magnetic moments, which may be an artefact of the functional."}, "molecule": {"formula": "C₈H₁₈O", "smiles": "OCCCCCCCC", "R": "octyl"}, "equation": "R–OH → RO* + ½ H₂", "notation": "* marks what is on the face, and a negative energy is downhill from the clean face and the gas. A tilt is from the face's normal, and the thickness runs from the clean face's highest atom to each molecule's highest, both other than H, and is averaged over the cell's molecules. The change of work function is that of the vacuum level over the face, against that under the slab.", "layers": [{"molecules_per_nm²": 5.32, "area_per_molecule_Å²": 18.8, "molecules_in_the_cell": 2, "k_points": "6×8", "energy_of_the_equation_per_molecule_eV": {"rev-vdW-DF2": -1.62, "r²SCAN+rVV10": -1.67, "optB88-vdW": -1.95, "BEEF-vdW": -1.05}, "energy_per_area_in_rev-vdW-DF2_eV_per_nm²": -8.6, "change_of_work_function_eV": {"rev-vdW-DF2": -2.18, "r²SCAN+rVV10": -2.22, "optB88-vdW": -2.16, "BEEF-vdW": -2.1}, "work_function_of_the_clean_slab_eV": {"rev-vdW-DF2": 4.95, "r²SCAN+rVV10": 4.81, "optB88-vdW": 4.91, "BEEF-vdW": 4.91}, "tilt_of_each_tail_degrees": [31, 33], "thickness_Å": 10.1, "gauche_bonds_within_the_cell's_tails": 0, "each_molecule's_bonds_to_the_face_Å": ["O–Al 1.98, O–Al 1.98, O–Ru 2.45", "O–Al 1.98, O–Al 1.98, O–Ru 2.50"], "packings_relaxed_with_the_potential": 80, "DFT's_other_packings_above_it_eV_per_molecule": [0.0, 0.13]}, {"molecules_per_nm²": 3.99, "area_per_molecule_Å²": 25.1, "molecules_in_the_cell": 1, "k_points": "7×10", "energy_of_the_equation_per_molecule_eV": {"rev-vdW-DF2": -1.68, "r²SCAN+rVV10": -1.71, "optB88-vdW": -1.98, "BEEF-vdW": -1.32}, "energy_per_area_in_rev-vdW-DF2_eV_per_nm²": -6.7, "change_of_work_function_eV": {"rev-vdW-DF2": -1.92, "r²SCAN+rVV10": -2.0, "optB88-vdW": -1.91, "BEEF-vdW": -1.86}, "work_function_of_the_clean_slab_eV": {"rev-vdW-DF2": 4.95, "r²SCAN+rVV10": 4.8, "optB88-vdW": 4.91, "BEEF-vdW": 4.9}, "tilt_of_each_tail_degrees": [45], "thickness_Å": 8.8, "gauche_bonds_within_the_cell's_tails": 0, "each_molecule's_bonds_to_the_face_Å": ["O–Al 2.00, O–Al 2.00, O–Ru 2.35"], "packings_relaxed_with_the_potential": 59, "DFT's_other_packings_above_it_eV_per_molecule": [0.05]}, {"molecules_per_nm²": 3.19, "area_per_molecule_Å²": 31.3, "molecules_in_the_cell": 2, "k_points": "4×8", "energy_of_the_equation_per_molecule_eV": {"rev-vdW-DF2": -1.63, "r²SCAN+rVV10": -1.65, "optB88-vdW": -1.93, "BEEF-vdW": -1.21}, "energy_per_area_in_rev-vdW-DF2_eV_per_nm²": -5.2, "change_of_work_function_eV": {"rev-vdW-DF2": -1.53, "r²SCAN+rVV10": -1.57, "optB88-vdW": -1.51, "BEEF-vdW": -1.46}, "work_function_of_the_clean_slab_eV": {"rev-vdW-DF2": 4.96, "r²SCAN+rVV10": 4.82, "optB88-vdW": 4.92, "BEEF-vdW": 4.91}, "tilt_of_each_tail_degrees": [59, 57], "thickness_Å": 7.5, "gauche_bonds_within_the_cell's_tails": 0, "each_molecule's_bonds_to_the_face_Å": ["O–Al 1.96, O–Al 1.96, O–Ru 2.38", "O–Al 1.96, O–Al 1.96, O–Ru 2.35"], "packings_relaxed_with_the_potential": 80, "DFT's_other_packings_above_it_eV_per_molecule": [0.02, 0.09]}], "between_the_densities": {"molecules_per_nm²_with_the_lowest_energy_per_molecule": {"rev-vdW-DF2": 3.99, "r²SCAN+rVV10": 3.99, "optB88-vdW": 3.99, "BEEF-vdW": 3.99}, "one_density_is_within_0.05_eV_of_the_lowest_in_every_method": true, "energy_of_each_added_molecule_eV": {"from 3.19 to 3.99 per nm²": {"rev-vdW-DF2": -1.9, "r²SCAN+rVV10": -1.9, "optB88-vdW": -2.2, "BEEF-vdW": -1.8}, "from 3.99 to 5.32 per nm²": {"rev-vdW-DF2": -1.4, "r²SCAN+rVV10": -1.6, "optB88-vdW": -1.9, "BEEF-vdW": -0.2}}, "note": "An added molecule's energy is a small difference between two layers, which magnifies their errors several times."}, "structure_of_one_layer": {"molecules_per_nm²": 5.32, "cell_Å": [[-5.954, 4.21, 0.0], [-2.977, -4.21, 0.0], [0.0, 0.0, 36.0]], "atoms_Å": ["Ru -2.98 2.10 1.00 held", "Al -1.49 0.00 1.00 held", "Ru -2.98 0.00 3.10 held", "Al -4.47 -2.10 3.10 held", "Ru -2.98 2.12 5.28", "Al -4.45 -0.01 5.16", "Ru -5.96 0.01 7.22", "Al -4.46 2.12 7.47", "Ru -2.98 -2.10 1.00 held", "Al -7.44 0.00 1.00 held", "Ru 0.00 0.00 3.10 held", "Al -1.49 -2.10 3.10 held", "Ru -2.98 -2.11 5.22", "Al -1.49 -0.00 5.17", "Ru -3.00 -0.07 7.23", "Al -4.46 -2.12 7.39", "Ru -5.95 2.10 1.00 held", "Al -4.47 0.00 1.00 held", "Ru -5.95 0.00 3.10 held", "Al -4.47 2.10 3.10 held", "Ru -5.95 2.09 5.27", "Al -7.46 0.00 5.16", "Ru -2.96 -4.12 7.24", "Al -1.50 -2.06 7.37", "O -2.95 1.89 8.71", "C -2.82 1.66 10.14", "C -2.05 2.78 10.82", "C -2.23 2.76 12.34", "C -1.52 3.91 13.06", "C -1.77 3.93 14.56", "C -1.08 5.09 15.28", "C -1.35 5.13 16.79", "C -0.65 6.29 17.49", "H -3.83 1.56 10.56", "H -2.31 0.69 10.28", "H -2.41 3.74 10.41", "H -0.98 2.73 10.55", "H -1.88 1.80 12.75", "H -3.31 2.81 12.58", "H -0.43 3.85 12.86", "H -1.85 4.87 12.62", "H -2.86 3.99 14.75", "H -1.45 2.97 15.01", "H 0.02 5.03 15.11", "H -1.40 6.05 14.83", "H -2.44 5.19 16.95", "H -1.04 4.17 17.24", "H 0.45 6.21 17.39", "H -0.94 7.26 17.05", "H -0.88 6.32 18.56", "O -5.99 2.27 8.71", "C -6.28 2.43 10.12", "C -5.66 3.69 10.71", "C -5.95 3.80 12.21", "C -5.25 4.97 12.89", "C -5.50 5.02 14.39", "C -4.79 6.17 15.11", "C -5.05 6.21 16.61", "C -4.34 7.36 17.31", "H -7.38 2.46 10.23", "H -5.92 1.53 10.65", "H -6.05 4.57 10.15", "H -4.57 3.68 10.52", "H -5.64 2.86 12.71", "H -7.04 3.87 12.37", "H -4.16 4.91 12.70", "H -5.57 5.92 12.42", "H -6.59 5.09 14.58", "H -5.19 4.06 14.84", "H -3.70 6.10 14.93", "H -5.10 7.13 14.66", "H -6.14 6.28 16.79", "H -4.74 5.25 17.06", "H -3.25 7.29 17.19", "H -4.64 8.33 16.88", "H -4.56 7.39 18.39"]}, "run_times": ["rev-vdW-DF2 relaxation of a molecule in VASP, with the learned potential PET-MAD-S choosing the steps, 2 runs (27 atoms): 233 to 370 s each on 32 vCPUs (AMD EPYC).", "single points of a molecule in VASP, in rev-vdW-DF2, optB88-vdW, BEEF-vdW (27 atoms): 374 s on 32 vCPUs (AMD EPYC).", "single points of a molecule in VASP, in r²SCAN+rVV10 (27 atoms): 314 s on 32 vCPUs (Intel Xeon).", "rev-vdW-DF2 relaxation of a molecule in VASP, with the learned potential PET-MAD-S choosing the steps (2 atoms): 160 s on 8 vCPUs (AMD EPYC).", "single points of a molecule in VASP, in rev-vdW-DF2, optB88-vdW, BEEF-vdW (2 atoms): 206 s on 8 vCPUs (AMD EPYC).", "single points of a molecule in VASP, in r²SCAN+rVV10 (2 atoms): 183 s on 8 vCPUs (AMD EPYC).", "search over packings with the learned potential PET-MAD-S and D3, 2 runs (76 to 92 atoms): 385 to 491 s each on 32 vCPUs (AMD EPYC).", "rev-vdW-DF2 relaxation in VASP, with the learned potential PET-MAD-S choosing the steps, 6 runs (76 to 92 atoms): 1,308 to 5,847 s each on 32 vCPUs (AMD EPYC, Intel Xeon).", "rev-vdW-DF2 relaxation in VASP, with the learned potential PET-MAD-S choosing the steps, 12 runs (16 to 42 atoms): 438 to 2,068 s each on 16 vCPUs (AMD EPYC, Intel Xeon).", "single points in VASP, in rev-vdW-DF2, optB88-vdW, BEEF-vdW, 4 runs (76 to 92 atoms): 1,957 to 4,357 s each on 32 vCPUs (AMD EPYC).", "single points in VASP, in rev-vdW-DF2, optB88-vdW, BEEF-vdW, 8 runs (16 to 42 atoms): 1,191 to 4,123 s each on 16 vCPUs (AMD EPYC, Intel Xeon).", "single points in VASP, in r²SCAN+rVV10, 6 runs (16 to 92 atoms): 1,567 to 6,408 s each on 32 vCPUs (AMD EPYC, Intel Xeon).", "single points in VASP, in rev-vdW-DF2, with spin, 2 runs (76 to 92 atoms): 569 to 1,129 s each on 32 vCPUs (AMD EPYC, Intel Xeon).", "search over packings with the learned potential PET-MAD-S and D3 (42 atoms): 227 s on 16 vCPUs (AMD EPYC).", "single points in VASP, in rev-vdW-DF2, with spin (42 atoms): 681 s on 16 vCPUs (AMD EPYC)."]}